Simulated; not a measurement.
{"material": "F-43m InSb(110) on I4₁/amd GdVO₄(100)", "family": "junctions of semiconductors and insulators", "design": {"substrate": "GdVO4", "film": "InSb", "fit": 1}, "method": "One abrupt interface between two stoichiometric slabs in vacuum, at 0 K, with the film strained to the substrate. Indices are on the axes of each space group's standard setting. Each crystal was relaxed beforehand in r²SCAN+rVV10 in VASP. The learned potential PET-MAD ranked its faces and endings, and with D3 chose the arrangement, and but for magnetic metals and some other magnets set the film's thinning and inner displacements and each slab's far face, which DFT holds as they are. r²SCAN+rVV10 in our DFT code (PAW, 480 eV, dipole correction) relaxed up to 6 Å on each side of the interface, and the same atoms of each slab alone, for up to three pairs of endings. The values are those of the pair with the highest work of separation less the cost of its two cuts, which is the potential's. Band edges are those of the unstrained bulk crystals in HSE06, plus any spin–orbit shift, lined up by the atoms' potentials in each slab's middle, and followed to the interface along any field there. The spin–orbit shifts of InSb are HSE06's own, on that build. They're how far the whole zone's edges move, against the mean potential, when the coupling is turned on. The spin–orbit shifts of GdVO₄ are from r²SCAN in VASP.", "check_against_measurements": {"summary": "The valence offsets were compared with published measurements on 103 pairs, whatever face was measured, and the conduction offsets on 40, many of them derived from measured gaps. They were 0.91 and 0.93 eV off (root mean square). Half of the valence offsets were within 0.38 eV, but 19 missed by over 1 eV, and the worst by 3.9 eV. Sorted afterwards, those with a face that is said to be made neutral by a partly filled plane, or with a warning of a field, did no better than predicting no change, and those with a gap of over 6 eV were about 1.2 eV off. The work and the dipole are unchecked. About a fifth of the library was added after this comparison: most of its magnets, ordered alloys and semimetals, every crystal of over 24 atoms, and those with Pr, Nd or a noble gas.", "properties": {"valence offset": {"bar": "missed, with a mean error in a change of 0.92 eV, against a bar of 0.35 and 1.76 for predicting no change", "least_change_taken_as_resolved": "0.95 eV"}, "conduction offset": {"bar": "missed, with a mean error in a change of 0.70 eV, against a bar of 0.35 and 1.42 for predicting no change", "least_change_taken_as_resolved": "0.95 eV"}}}, "known_limit": "Where our DFT code holds a lanthanide's 4f shell in the core, it uses pslibrary's PAW files with an added f projector. That projector was set by agreement with VASP, so a repeat in VASP isn't wholly independent. Our DFT code often warns that a k-mesh, which is shifted off Γ, lacks the crystal's symmetry. For 107 bulk crystals with that warning, the HSE06 gaps were within 0.1 eV of VASP's. Its effect on the slabs is untested.", "warnings": ["The 4f electrons of Gd are held in the core, as for a trivalent atom, by pslibrary's PAW files with an added f projector that was set by agreement with VASP.", "Nothing tests how far the two crystals would react in time, or whether this interface could be grown. Other faces, endings or oxygen contents can give very different values."], "caution": "Some of these results are doubtful; see the notes after them.", "substrate": {"formula": "GdVO4", "space_group": "I4_1/amd", "lattice_lengths_A": [7.159, 7.159, 6.317], "face": "(100)", "cells_in_the_ending": 1, "outer_planes_before_relaxing": "O₂, Gd₂V₂O₄ at 1.3 Å, O₂ at 2.6 Å", "on_the_relaxed_bare_face": "each element's outermost atom lies at a depth of 0.0 Å for O, 1.2 Å for V and 1.3 Å for Gd", "hse06_gap_eV": 4.46, "r2scan_rvv10_gap_without_spin_orbit_coupling_eV": 3.31, "spin_orbit_coupling_included": true, "bare_ionisation_energy_eV": 8.59, "bare_electron_affinity_eV": 4.13}, "film": {"formula": "InSb", "space_group": "F-43m", "lattice_lengths_A": [6.528, 6.528, 6.528], "face": "(110)", "cells_in_the_ending": 1, "outer_planes_before_relaxing": "InSb, InSb at 2.3 Å", "on_the_relaxed_bare_face": "each element's outermost atom lies at a depth of 0.0 Å for Sb and 0.8 Å for In", "note": "The lattice lengths are the unstrained crystal's, and the bare levels the strained film's.", "hse06_gap_eV": 0.06, "r2scan_rvv10_gap_without_spin_orbit_coupling_eV": 0.09, "spin_orbit_coupling_included": true, "bare_ionisation_energy_eV": 4.58, "bare_electron_affinity_eV": 4.51}, "fit": "3 cells of InSb(110) on 2 of GdVO₄(100), with [001] along [001], in 90.4 Å² and 204 atoms; the film is strained by +3.4% and −3.2% in the plane and +0.5% along its normal", "values": {"valence_offset_eV": 4.09, "conduction_offset_eV": -0.31, "work_of_separation_J_per_m2": 0.57, "shortest_distance_across_A": 2.34, "interface_dipole_eV": 0.07, "alignment": "straddling (type I), with the lower conduction edge in InSb and the higher valence edge in InSb"}, "standard_errors": {}, "definitions": {"valence_offset_eV": "The film's valence edge less the substrate's.", "conduction_offset_eV": "The film's conduction edge less the substrate's.", "work_of_separation_J_per_m2": "The energy to part the interface into two relaxed slabs, with the film still strained.", "shortest_distance_across_A": "The shortest distance between an atom of the substrate and one of the film.", "interface_dipole_eV": "How far joining raises the film's levels against the substrate's, from where a common vacuum level puts them."}, "search": ["the learned potential PET-MAD, with D3's dispersion, relaxed 32 placings, and has a work of separation of 0.60 J/m² for this one", "GdVO₄ ends, before relaxing and in one cell of its face, in O₂, Gd₂V₂O₄ at 1.3 Å, O₂ at 2.6 Å", "InSb ends, before relaxing and in one cell of its face, in InSb, InSb at 2.3 Å", "the potential has no spin, and was given Y in place of Gd"], "other_endings": [], "bonding": "shortest distance across 2.34 Å (In–O, the film's atom first); contacts within 1.17 times their covalent radii and 0.7 Å of both atoms' shortest: In–O 3.3 per nm² at 2.34–2.35 Å, Sb–Gd 3.3 per nm² at 3.32–3.36 Å", "structure": {"cell_A": [[6.317, 0.0, 0.0], [0.0, 14.318, 0.0], [0.0, 0.0, 57.6]], "symbols": "O O Gd Gd V V O O O O O O O O Gd Gd V V O O O O O O O O Gd Gd V V O O O O O O O O Gd Gd V V O O O O O O O O Gd Gd V V O O O O O O O O Gd Gd V V O O O O O O O O Gd Gd V V O O O O O O O O Gd Gd V V O O O O O O O O Gd Gd V V O O O O O O O O Gd Gd V V O O O O O O O O Gd Gd V V O O O O O O O O Gd Gd V V O O O O O O In Sb In Sb In Sb In Sb In Sb In Sb In Sb In Sb In Sb In Sb In Sb In Sb In Sb In Sb In Sb In Sb In Sb In Sb In Sb In Sb In Sb In Sb In Sb In Sb In Sb In Sb In Sb In Sb In Sb In Sb", "substrate_atoms": 144, "positions_from_the_learned_potential_A": [[5.16, 3.58, 7.16], [5.9, 0.0, 7.16], [1.53, 14.31, 8.48], [3.21, 3.58, 8.48], [0.0, 3.58, 8.34], [4.74, 14.32, 8.35], [1.14, 2.27, 8.29], [3.6, 1.3, 8.29], [1.14, 4.88, 8.29], [3.6, 5.85, 8.29], [5.81, 14.31, 9.72], [5.25, 3.58, 9.72], [2.05, 14.31, 10.64], [2.69, 3.58, 10.64], [4.74, 3.58, 11.93], [6.31, 14.32, 11.94], [3.17, 14.32, 11.95], [1.57, 3.58, 11.95], [4.25, 5.84, 11.96], [0.48, 4.89, 11.96], [4.25, 1.31, 11.96], [0.49, 2.26, 11.96], [2.67, 3.58, 13.25], [2.07, 7.16, 13.25], [5.22, 3.58, 14.19], [5.83, 0.0, 14.19], [1.58, 0.0, 15.51], [3.16, 3.58, 15.51], [0.0, 3.58, 15.51], [4.74, 0.0, 15.51], [1.09, 2.26, 15.51], [3.65, 1.32, 15.51], [1.09, 4.9, 15.51], [3.65, 5.84, 15.51], [5.83, 0.0, 16.83], [5.22, 3.58, 16.83], [2.07, 0.0, 17.77], [2.67, 3.58, 17.77], [4.74, 3.58, 19.09], [0.0, 0.0, 19.09], [3.16, 0.0, 19.09], [1.58, 3.58, 19.09], [4.25, 5.84, 19.09], [0.49, 4.9, 19.09], [4.25, 1.32, 19.09], [0.49, 2.26, 19.09], [2.67, 3.58, 20.41], [2.07, 7.16, 20.41], [5.22, 3.58, 21.35], [5.83, 0.0, 21.35], [1.59, 0.0, 22.61], [3.16, 3.59, 22.63], [0.01, 3.57, 22.65], [4.74, 0.0, 22.66], [1.11, 2.26, 22.66], [3.65, 1.31, 22.67], [1.09, 4.88, 22.66], [3.63, 5.84, 22.65], [5.87, 0.0, 23.97], [5.2, 3.56, 23.96], [2.05, 0.0, 24.92], [2.67, 3.59, 24.93], [4.73, 3.61, 26.11], [0.06, 0.0, 26.12], [3.22, 0.01, 26.16], [1.58, 3.63, 26.25], [4.25, 5.84, 26.15], [0.42, 4.88, 26.21], [4.32, 1.31, 26.14], [0.55, 2.26, 26.26], [2.69, 3.8, 27.54], [2.03, 7.17, 27.39], [5.16, 10.73, 7.16], [5.9, 7.16, 7.16], [1.53, 7.16, 8.48], [3.21, 10.73, 8.48], [0.0, 10.74, 8.34], [4.74, 7.16, 8.35], [1.14, 9.43, 8.29], [3.6, 8.46, 8.29], [1.14, 12.04, 8.29], [3.6, 13.01, 8.29], [5.81, 7.15, 9.72], [5.25, 10.74, 9.72], [2.05, 7.15, 10.64], [2.69, 10.74, 10.64], [4.74, 10.74, 11.93], [6.31, 7.16, 11.94], [3.17, 7.16, 11.95], [1.57, 10.74, 11.95], [4.25, 13.0, 11.96], [0.48, 12.05, 11.96], [4.25, 8.47, 11.96], [0.49, 9.42, 11.96], [2.67, 10.74, 13.25], [2.07, 14.32, 13.25], [5.22, 10.74, 14.19], [5.83, 7.16, 14.19], [1.58, 7.16, 15.51], [3.16, 10.74, 15.51], [0.0, 10.74, 15.51], [4.74, 7.16, 15.51], [1.09, 9.42, 15.51], [3.65, 8.47, 15.51], [1.09, 12.05, 15.51], [3.65, 13.0, 15.51], [5.83, 7.16, 16.83], [5.22, 10.74, 16.83], [2.07, 7.16, 17.77], [2.67, 10.74, 17.77], [4.74, 10.74, 19.09], [0.0, 7.16, 19.09], [3.16, 7.16, 19.09], [1.58, 10.74, 19.09], [4.25, 13.0, 19.09], [0.49, 12.05, 19.09], [4.25, 8.47, 19.09], [0.49, 9.42, 19.09], [2.67, 10.74, 20.41], [2.07, 14.32, 20.41], [5.22, 10.74, 21.35], [5.83, 7.16, 21.35], [1.56, 7.16, 22.61], [3.16, 10.73, 22.63], [0.01, 10.75, 22.65], [4.72, 7.16, 22.64], [1.09, 9.44, 22.67], [3.63, 8.48, 22.65], [1.11, 12.06, 22.65], [3.65, 13.01, 22.67], [5.82, 7.16, 23.95], [5.2, 10.77, 23.96], [2.02, 7.16, 24.83], [2.67, 10.74, 24.93], [4.73, 10.72, 26.11], [0.01, 7.16, 26.13], [3.14, 7.16, 26.14], [1.58, 10.7, 26.25], [4.32, 13.02, 26.14], [0.55, 12.07, 26.26], [4.25, 8.49, 26.14], [0.42, 9.45, 26.21], [2.69, 10.52, 27.54], [2.23, 0.0, 27.57], [0.63, 7.17, 49.65], [1.94, 4.78, 50.44], [3.27, 4.78, 47.92], [4.83, 7.17, 47.83], [0.17, 7.16, 45.54], [1.71, 4.77, 45.54], [3.32, 4.77, 43.22], [4.87, 7.16, 43.22], [0.17, 7.16, 40.9], [1.71, 4.77, 40.9], [3.32, 4.77, 38.58], [4.87, 7.16, 38.58], [0.17, 7.16, 36.26], [1.71, 4.77, 36.26], [3.32, 4.77, 33.94], [4.87, 7.16, 33.94], [0.1, 7.16, 31.55], [1.67, 4.78, 31.64], [3.49, 4.69, 29.47], [4.95, 7.17, 29.19], [0.63, 11.94, 49.65], [1.94, 9.55, 50.44], [3.27, 9.55, 47.92], [4.83, 11.94, 47.83], [0.17, 11.93, 45.54], [1.71, 9.55, 45.54], [3.32, 9.55, 43.22], [4.87, 11.93, 43.22], [0.17, 11.93, 40.9], [1.71, 9.55, 40.9], [3.32, 9.55, 38.58], [4.87, 11.93, 38.58], [0.17, 11.93, 36.26], [1.71, 9.55, 36.26], [3.32, 9.55, 33.94], [4.87, 11.93, 33.94], [0.15, 11.93, 31.6], [1.67, 9.54, 31.64], [3.49, 9.64, 29.48], [5.05, 12.0, 29.23], [0.63, 2.39, 49.65], [1.94, 0.01, 50.44], [3.27, 0.01, 47.92], [4.83, 2.39, 47.83], [0.17, 2.39, 45.54], [1.71, 0.0, 45.54], [3.32, 0.0, 43.22], [4.87, 2.39, 43.22], [0.17, 2.39, 40.9], [1.71, 0.0, 40.9], [3.32, 0.0, 38.58], [4.87, 2.39, 38.58], [0.17, 2.39, 36.26], [1.71, 0.0, 36.26], [3.32, 0.0, 33.94], [4.87, 2.39, 33.94], [0.15, 2.4, 31.6], [1.67, 0.01, 31.69], [3.43, 0.01, 29.5], [5.06, 2.34, 29.23]], "relaxed_positions_A": [[5.16, 3.58, 7.16], [5.9, 0.0, 7.16], [1.53, 14.31, 8.48], [3.21, 3.58, 8.48], [0.0, 3.58, 8.34], [4.74, 14.32, 8.35], [1.14, 2.27, 8.29], [3.6, 1.3, 8.29], [1.14, 4.88, 8.29], [3.6, 5.85, 8.29], [5.81, 14.31, 9.72], [5.25, 3.58, 9.72], [2.05, 14.31, 10.64], [2.69, 3.58, 10.64], [4.74, 3.58, 11.93], [6.31, 14.32, 11.94], [3.17, 14.32, 11.95], [1.57, 3.58, 11.95], [4.25, 5.84, 11.96], [0.48, 4.89, 11.96], [4.25, 1.31, 11.96], [0.49, 2.26, 11.96], [2.67, 3.58, 13.25], [2.07, 7.16, 13.25], [5.22, 3.58, 14.19], [5.83, 0.0, 14.19], [1.58, 0.0, 15.51], [3.16, 3.58, 15.51], [0.0, 3.58, 15.51], [4.74, 0.0, 15.51], [1.09, 2.26, 15.51], [3.65, 1.32, 15.51], [1.09, 4.9, 15.51], [3.65, 5.84, 15.51], [5.83, 0.0, 16.83], [5.22, 3.58, 16.83], [2.07, 0.0, 17.77], [2.67, 3.58, 17.77], [4.74, 3.58, 19.09], [0.0, 0.0, 19.09], [3.16, 0.0, 19.09], [1.58, 3.58, 19.09], [4.25, 5.84, 19.09], [0.49, 4.9, 19.09], [4.25, 1.32, 19.09], [0.49, 2.26, 19.09], [2.67, 3.58, 20.41], [2.07, 7.16, 20.41], [5.22, 3.58, 21.35], [5.83, 0.0, 21.35], [1.59, 0.0, 22.66], [3.15, 3.58, 22.68], [-0.0, 3.57, 22.66], [4.75, 0.0, 22.68], [1.1, 2.26, 22.66], [3.66, 1.31, 22.68], [1.08, 4.88, 22.67], [3.64, 5.84, 22.65], [5.85, 0.0, 23.99], [5.22, 3.55, 23.98], [2.03, 0.0, 24.95], [2.68, 3.6, 24.96], [4.75, 3.6, 26.2], [0.04, 0.0, 26.23], [3.19, 0.0, 26.2], [1.6, 3.62, 26.29], [4.25, 5.84, 26.18], [0.43, 4.88, 26.27], [4.3, 1.31, 26.18], [0.56, 2.26, 26.27], [2.69, 3.76, 27.59], [2.05, 7.16, 27.47], [5.16, 10.73, 7.16], [5.9, 7.16, 7.16], [1.53, 7.16, 8.48], [3.21, 10.73, 8.48], [0.0, 10.74, 8.34], [4.74, 7.16, 8.35], [1.14, 9.43, 8.29], [3.6, 8.46, 8.29], [1.14, 12.04, 8.29], [3.6, 13.01, 8.29], [5.81, 7.15, 9.72], [5.25, 10.74, 9.72], [2.05, 7.15, 10.64], [2.69, 10.74, 10.64], [4.74, 10.74, 11.93], [6.31, 7.16, 11.94], [3.17, 7.16, 11.95], [1.57, 10.74, 11.95], [4.25, 13.0, 11.96], [0.48, 12.05, 11.96], [4.25, 8.47, 11.96], [0.49, 9.42, 11.96], [2.67, 10.74, 13.25], [2.07, 14.32, 13.25], [5.22, 10.74, 14.19], [5.83, 7.16, 14.19], [1.58, 7.16, 15.51], [3.16, 10.74, 15.51], [0.0, 10.74, 15.51], [4.74, 7.16, 15.51], [1.09, 9.42, 15.51], [3.65, 8.47, 15.51], [1.09, 12.05, 15.51], [3.65, 13.0, 15.51], [5.83, 7.16, 16.83], [5.22, 10.74, 16.83], [2.07, 7.16, 17.77], [2.67, 10.74, 17.77], [4.74, 10.74, 19.09], [0.0, 7.16, 19.09], [3.16, 7.16, 19.09], [1.58, 10.74, 19.09], [4.25, 13.0, 19.09], [0.49, 12.05, 19.09], [4.25, 8.47, 19.09], [0.49, 9.42, 19.09], [2.67, 10.74, 20.41], [2.07, 14.32, 20.41], [5.22, 10.74, 21.35], [5.83, 7.16, 21.35], [1.57, 7.16, 22.66], [3.15, 10.73, 22.68], [-0.0, 10.75, 22.66], [4.73, 7.16, 22.66], [1.08, 9.44, 22.67], [3.64, 8.47, 22.65], [1.1, 12.06, 22.66], [3.66, 13.01, 22.68], [5.81, 7.16, 23.97], [5.22, 10.77, 23.98], [2.02, 7.16, 24.89], [2.68, 10.73, 24.96], [4.75, 10.73, 26.2], [-0.0, 7.16, 26.22], [3.13, 7.16, 26.2], [1.6, 10.7, 26.29], [4.3, 13.02, 26.17], [0.56, 12.06, 26.27], [4.25, 8.49, 26.18], [0.43, 9.44, 26.27], [2.7, 10.57, 27.59], [2.21, 0.0, 27.6], [0.61, 7.17, 49.74], [1.92, 4.78, 50.53], [3.24, 4.78, 48.0], [4.8, 7.17, 47.91], [0.14, 7.16, 45.62], [1.69, 4.78, 45.62], [3.3, 4.78, 43.3], [4.85, 7.16, 43.3], [0.14, 7.16, 40.98], [1.69, 4.78, 40.98], [3.3, 4.78, 38.66], [4.85, 7.16, 38.66], [0.14, 7.16, 36.34], [1.69, 4.78, 36.34], [3.3, 4.78, 34.02], [4.85, 7.16, 34.02], [0.09, 7.16, 31.66], [1.66, 4.78, 31.7], [3.53, 4.68, 29.58], [4.98, 7.16, 29.26], [0.61, 11.94, 49.74], [1.92, 9.56, 50.53], [3.24, 9.56, 48.0], [4.8, 11.94, 47.91], [0.14, 11.94, 45.62], [1.69, 9.55, 45.62], [3.3, 9.55, 43.3], [4.85, 11.94, 43.3], [0.14, 11.94, 40.98], [1.69, 9.55, 40.98], [3.3, 9.55, 38.66], [4.85, 11.94, 38.66], [0.14, 11.94, 36.34], [1.69, 9.55, 36.34], [3.3, 9.55, 34.02], [4.85, 11.94, 34.02], [0.13, 11.93, 31.71], [1.66, 9.55, 31.7], [3.53, 9.65, 29.59], [5.09, 12.02, 29.29], [0.61, 2.4, 49.74], [1.92, 0.01, 50.53], [3.24, 0.01, 48.0], [4.8, 2.4, 47.91], [0.14, 2.39, 45.62], [1.69, 0.01, 45.62], [3.3, 0.01, 43.3], [4.85, 2.39, 43.3], [0.14, 2.39, 40.98], [1.69, 0.01, 40.98], [3.3, 0.01, 38.66], [4.85, 2.39, 38.66], [0.14, 2.39, 36.34], [1.69, 0.01, 36.34], [3.3, 0.01, 34.02], [4.85, 2.39, 34.02], [0.13, 2.4, 31.71], [1.65, 0.01, 31.75], [3.43, 0.01, 29.6], [5.09, 2.31, 29.29]], "largest_force_eV_per_A": 0.044}, "notes_on_the_results": {"warnings": ["Spin–orbit coupling may close or invert InSb's gap, so its edges may be out by a few tenths of an eV.", "The comparison with measurements had no search of the whole zone, and took every spin–orbit shift from r²SCAN, so it doesn't test how the edges of InSb are found here."]}, "run_times": ["structure search with the learned potential PET-MAD and D3 (204 atoms): 419 s on 16 vCPUs (AMD EPYC).", "r²SCAN+rVV10 potentials and edges of a bulk crystal in our DFT code (12 atoms): 6 s on 16 vCPUs (AMD EPYC).", "HSE06 band edges of a bulk crystal in our DFT code (12 atoms): 31 s on 16 vCPUs (AMD EPYC).", "r²SCAN+rVV10 potentials and edges of a bulk crystal in our DFT code (2 atoms): 5 s on 16 vCPUs (AMD EPYC).", "HSE06 band edges of a bulk crystal in our DFT code (2 atoms): 6 s on 16 vCPUs (AMD EPYC).", "r²SCAN+rVV10 relaxation of a slab in our DFT code (204 atoms): 2,191 s on 60 vCPUs (AMD EPYC).", "r²SCAN+rVV10 single point of a slab in our DFT code (204 atoms): 1,551 s on 60 vCPUs (Intel Xeon).", "r²SCAN+rVV10 relaxation of a slab in our DFT code (144 atoms): 2,825 s on 16 vCPUs (Intel Xeon).", "r²SCAN+rVV10 single point of a slab in our DFT code (144 atoms): 491 s on 16 vCPUs (Intel Xeon).", "r²SCAN+rVV10 relaxation of a slab in our DFT code (60 atoms): 61 s on 16 vCPUs (Intel Xeon).", "r²SCAN+rVV10 single point of a slab in our DFT code (60 atoms): 73 s on 16 vCPUs (Intel Xeon).", "HSE06 band edges of GdVO₄, at listed points and over the zone, in our DFT code (12 atoms): 28 s on 16 vCPUs (Intel Xeon).", "HSE06 band edges of InSb, at listed points and over the zone, in our DFT code (2 atoms): 8 s on 16 vCPUs (AMD EPYC).", "HSE06 band edges of InSb over the zone, without and with spin–orbit coupling, each started from r²SCAN, in our DFT code (2 atoms): 74 s on 16 vCPUs (Intel Xeon)."]}